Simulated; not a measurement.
{"formula": "ScGa6", "space_group": "P4/nbm", "property": "plasma frequency and Fermi velocity", "method": {"name": "r²SCAN", "program": "The DFT code and BoltzTraP2 26.3.1", "known_error": "In our tests on 28 metals, its plasma frequencies missed the measured ones by 13% in the median and were mostly too high, most of all in the magnets Fe and FeSn, at 1.7 and 2.6 times the measured."}, "notes": ["BoltzTraP2 interpolated the bands from 531 irreducible k-points. The sums over the Fermi surface are at 300 K, without spin–orbit coupling. The plasma frequency is Drude's, unscreened. All electrons are taken to have one mean free path λ, which isn't calculated. Correlations that make electrons heavier are left out."], "values": {"plasma_frequency_eV": 4.64, "rms_fermi_velocity_1e5_m_per_s": 9.05, "resistivity_times_mean_free_path_1e-16_ohm_m2": 22.2, "lowest_plasma_frequency_eV": 3.42, "highest_plasma_frequency_eV": 5.14, "resistivity_times_mean_free_path_along_best_axis_1e-16_ohm_m2": 18.6, "resistivity_times_mean_free_path_along_worst_axis_1e-16_ohm_m2": 35.9}, "structure": {"origin_choice": 2, "cell": {"a": 5.846, "c": 7.356}, "sites": [["Sc", "2c", 0.75, 0.25, 0], ["Ga", "4g", 0.25, 0.25, 0.1614], ["Ga", "8m", 0.0768, 0.9232, 0.351]], "relaxed_in": "r²SCAN", "starting_structure": "a guess, made by putting other elements into another crystal's structure, and relaxing or resizing it with learned potentials"}, "ground_state": {"method": "r²SCAN", "program": "dft", "energy_above_hull_meV_per_atom": 49, "magnetic_order": "none"}, "notes_on_the_results": {"notes": ["The plasma frequency is 5.14 eV in the ab plane and 3.42 along c, with a root mean square of 4.64. On their own k-mesh, these sums have 0.18 states per eV and atom at the Fermi level.", "The resistivity times λ is 18.6 × 10⁻¹⁶ Ω m² in the ab plane and 35.9 along c, with a harmonic mean of 22.2."]}, "run_times": {"this_property": ["r²SCAN single point with band energies, 7 runs (14 atoms, 192 k-points): from 17 s (bands at 42 k-points) to 50 s (bands at 320 k-points) on 16 vCPUs (Intel Xeon), summing to 3.8 min.", "BoltzTraP2, band interpolation and Boltzmann transport, 4 runs (14 atoms, 8 bands): from 7 s (42 irreducible k-points) to 15 s (531 irreducible k-points) on 4 vCPUs (AMD EPYC), summing to 50 s.", "Together these used 64 vCPU-minutes."]}}